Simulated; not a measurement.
{"material": "Ama2 Sr₂GeSe₄(100) on F-43m ScPtSb(110)", "family": "junctions of semiconductors and insulators", "design": {"substrate": "ScPtSb", "film": "Sr2GeSe4", "fit": 1}, "method": "One abrupt interface between two stoichiometric slabs in vacuum, at 0 K, with the film strained to the substrate. Indices are on the axes of each space group's standard setting. Each crystal was relaxed beforehand in r²SCAN+rVV10 in VASP. The learned potential PET-MAD ranked its faces and endings, and with D3 chose the arrangement, and but for magnetic metals and some other magnets set the film's thinning and inner displacements and each slab's far face, which DFT holds as they are. r²SCAN+rVV10 in our DFT code (PAW, 480 eV, dipole correction) relaxed up to 6 Å on each side of the interface, and the same atoms of each slab alone, for up to three pairs of endings. The values are those of the pair with the highest work of separation less the cost of its two cuts, which is the potential's less what the bare slabs gain in DFT. Band edges are those of the unstrained bulk crystals in HSE06, plus any spin–orbit shift from r²SCAN in VASP, lined up by the atoms' potentials in each slab's middle, and followed to the interface along any field there.", "check_against_measurements": {"summary": "The valence offsets were compared with published measurements on 103 pairs, whatever face was measured, and the conduction offsets on 40, many of them derived from measured gaps. They were 0.91 and 0.93 eV off (root mean square). Half of the valence offsets were within 0.38 eV, but 19 missed by over 1 eV, and the worst by 3.9 eV. Sorted afterwards, those with a face that is said to be made neutral by a partly filled plane, or with a warning of a field, did no better than predicting no change, and those with a gap of over 6 eV were about 1.2 eV off. The work and the dipole are unchecked. About a fifth of the library was added after this comparison: most of its magnets, ordered alloys and semimetals, every crystal of over 24 atoms, and those with Pr, Nd or a noble gas.", "properties": {"valence offset": {"bar": "missed, with a mean error in a change of 0.92 eV, against a bar of 0.35 and 1.76 for predicting no change", "least_change_taken_as_resolved": "0.95 eV"}, "conduction offset": {"bar": "missed, with a mean error in a change of 0.70 eV, against a bar of 0.35 and 1.42 for predicting no change", "least_change_taken_as_resolved": "0.95 eV"}}}, "known_limit": "Our DFT code often warns that a k-mesh, which is shifted off Γ, lacks the crystal's symmetry. For 107 bulk crystals with that warning, the HSE06 gaps were within 0.1 eV of VASP's. Its effect on the slabs is untested.", "warnings": ["Nothing tests how far the two crystals would react in time, or whether this interface could be grown. Other faces, endings or oxygen contents can give very different values."], "caution": "Some of these results are doubtful; see the notes after them.", "substrate": {"formula": "ScPtSb", "space_group": "F-43m", "lattice_lengths_A": [6.338, 6.338, 6.338], "face": "(110)", "cells_in_the_ending": 1, "outer_planes_before_relaxing": "ScPtSb, ScPtSb at 2.2 Å", "on_the_relaxed_bare_face": "each element's outermost atom lies at a depth of 0.0 Å for Sb, 0.3 Å for Sc and 0.4 Å for Pt", "hse06_gap_eV": 0.78, "r2scan_rvv10_gap_without_spin_orbit_coupling_eV": 0.75, "spin_orbit_coupling_included": true, "bare_ionisation_energy_eV": 4.0, "bare_electron_affinity_eV": 3.23}, "film": {"formula": "Sr2GeSe4", "space_group": "Ama2", "lattice_lengths_A": [10.294, 10.559, 7.439], "face": "(100)", "cells_in_the_ending": 2, "outer_planes_before_relaxing": "Sr, Se₂ at 0.6 Å, Sr₂Ge₂Se₄ at 2.6 Å", "on_the_relaxed_bare_face": "each element's outermost atom lies at a depth of 0.0 Å for Sr, 0.1 Å for Se and 1.9 Å for Ge", "note": "The lattice lengths are the unstrained crystal's, and the bare levels the strained film's.", "hse06_gap_eV": 2.63, "r2scan_rvv10_gap_without_spin_orbit_coupling_eV": 2.13, "spin_orbit_coupling_included": true, "bare_ionisation_energy_eV": 5.35, "bare_electron_affinity_eV": 2.72}, "fit": "2 cells of Sr₂GeSe₄(100) on 3 of ScPtSb(110), with [001] along [1-1-2], in 85.2 Å² and 146 atoms; the film is strained by +4.4% and +4.0% in the plane and −3.5% along its normal", "values": {"valence_offset_eV": -2.13, "conduction_offset_eV": -0.27, "work_of_separation_J_per_m2": 1.04, "shortest_distance_across_A": 2.64, "interface_dipole_eV": -0.77, "alignment": "staggered (type II), with the lower conduction edge in Sr₂GeSe₄ and the higher valence edge in ScPtSb"}, "standard_errors": {}, "definitions": {"valence_offset_eV": "The film's valence edge less the substrate's.", "conduction_offset_eV": "The film's conduction edge less the substrate's.", "work_of_separation_J_per_m2": "The energy to part the interface into two relaxed slabs, with the film still strained.", "shortest_distance_across_A": "The shortest distance between an atom of the substrate and one of the film.", "interface_dipole_eV": "How far joining raises the film's levels against the substrate's, from where a common vacuum level puts them."}, "search": ["the learned potential PET-MAD, with D3's dispersion, relaxed 32 placings, and has a work of separation of 1.10 J/m² for this one", "ScPtSb ends, before relaxing and in one cell of its face, in ScPtSb, ScPtSb at 2.2 Å", "Sr₂GeSe₄(100) is made neutral by a partly filled outer plane, and ends, before relaxing and in 2 cells of its face, in Sr, Se₂ at 0.6 Å, Sr₂Ge₂Se₄ at 2.6 Å"], "other_endings": [], "bonding": "shortest distance across 2.64 Å (Se–Pt, the film's atom first); contacts within 1.17 times their covalent radii and 0.7 Å of both atoms' shortest: Se–Pt 1.2 per nm² at 2.64 Å, Se–Sc 4.7 per nm² at 2.65–3.32 Å, Sr–Sb 4.7 per nm² at 3.23–3.48 Å, Sr–Pt 2.3 per nm² at 3.28–3.30 Å", "structure": {"cell_A": [[4.482, 6.338, 0.0], [-8.964, 6.338, 0.0], [0.0, 0.0, 56.0]], "symbols": "Sc Pt Sb Sc Pt Sb Sc Pt Sb Sc Pt Sb Sc Pt Sb Sc Pt Sb Sc Pt Sb Sc Pt Sb Sc Pt Sb Sc Pt Sb Sc Pt Sb Sc Pt Sb Sc Pt Sb Sc Pt Sb Sc Pt Sb Sc Pt Sb Sc Pt Sb Sc Pt Sb Sc Pt Sb Sc Pt Sb Sc Pt Sb Sc Pt Sb Sc Pt Sb Sc Pt Sb Sc Pt Sb Sc Pt Sb Sc Pt Sb Sc Pt Sb Sc Pt Sb Sc Pt Sb Sr Se Se Sr Ge Se Se Sr Ge Se Se Se Se Sr Sr Se Se Sr Ge Se Se Sr Ge Se Se Se Se Sr Sr Se Se Sr Ge Se Se Sr Ge Se Se Se Se Sr Sr Se Se Sr Ge Se Se Sr Ge Se Se Se Se Sr", "substrate_atoms": 90, "positions_from_the_learned_potential_A": [[-2.24, 9.42, 7.79], [-4.48, 7.84, 7.87], [-2.24, 6.24, 7.51], [-4.48, 6.32, 9.92], [-2.24, 11.08, 9.94], [-4.48, 9.52, 9.94], [-2.24, 9.51, 12.17], [-4.48, 7.92, 12.17], [-2.24, 6.34, 12.17], [-4.48, 6.34, 14.42], [-2.24, 11.09, 14.42], [-4.48, 9.51, 14.42], [-2.24, 9.51, 16.66], [-4.48, 7.92, 16.66], [-2.24, 6.34, 16.66], [-4.48, 6.34, 18.9], [-2.24, 11.09, 18.9], [-4.48, 9.51, 18.9], [-2.24, 9.51, 21.14], [-4.48, 7.92, 21.14], [-2.24, 6.34, 21.14], [-4.48, 6.34, 23.38], [-6.72, 4.76, 23.38], [-4.48, 9.5, 23.38], [-2.23, 9.51, 25.63], [-4.47, 7.9, 25.63], [-2.23, 6.36, 25.59], [-4.48, 6.31, 27.92], [-2.21, 11.03, 27.7], [-4.46, 9.47, 27.9], [-6.72, 9.42, 7.79], [0.0, 1.5, 7.87], [-6.72, 6.24, 7.51], [-4.48, 12.66, 9.92], [2.24, 4.74, 9.94], [0.0, 3.18, 9.94], [2.24, 3.17, 12.17], [0.0, 1.58, 12.17], [-6.72, 6.34, 12.17], [0.0, 0.0, 14.42], [2.24, 4.75, 14.42], [-0.0, 3.17, 14.42], [2.24, 3.17, 16.66], [-0.0, 1.58, 16.66], [-6.72, 6.34, 16.66], [0.0, 0.0, 18.9], [2.24, 4.75, 18.9], [-0.0, 3.17, 18.9], [2.24, 3.17, 21.14], [-0.0, 1.58, 21.14], [-6.72, 6.34, 21.14], [-4.48, 12.67, 23.37], [2.24, 4.76, 23.37], [-0.0, 3.17, 23.36], [-6.71, 9.49, 25.58], [-0.01, 1.57, 25.58], [-6.72, 6.38, 25.62], [-4.51, 12.61, 27.81], [2.24, 4.68, 27.63], [-0.04, 3.17, 27.82], [-2.24, 3.08, 7.79], [0.0, 7.84, 7.87], [2.24, 6.24, 7.51], [0.0, 6.32, 9.92], [-2.24, 4.74, 9.94], [-4.48, 3.18, 9.94], [-2.24, 3.17, 12.17], [-0.0, 7.92, 12.17], [2.24, 6.34, 12.17], [-0.0, 6.34, 14.42], [-2.24, 4.75, 14.42], [0.0, 9.51, 14.42], [-2.24, 3.17, 16.66], [-0.0, 7.92, 16.66], [2.24, 6.34, 16.66], [-0.0, 6.34, 18.9], [-2.24, 4.75, 18.9], [0.0, 9.51, 18.9], [-2.24, 3.17, 21.14], [-0.0, 7.92, 21.14], [2.24, 6.34, 21.14], [-0.0, 6.33, 23.36], [-2.25, 4.76, 23.37], [-0.0, 9.5, 23.38], [-2.25, 3.16, 25.61], [-0.01, 7.89, 25.62], [2.23, 6.38, 25.59], [0.05, 6.31, 27.97], [-2.23, 4.75, 27.69], [0.05, 9.42, 27.92], [1.02, 7.36, 48.49], [1.6, 4.32, 48.21], [-0.79, 9.86, 48.39], [-3.52, 5.24, 46.37], [0.64, 2.86, 46.6], [-0.8, 6.66, 46.36], [-1.77, 2.62, 46.58], [-5.11, 11.26, 46.09], [-1.79, 8.83, 46.52], [-7.46, 7.02, 46.87], [-4.09, 8.41, 46.7], [1.33, 3.75, 44.53], [-1.17, 10.11, 44.6], [0.93, 7.65, 44.05], [-5.96, 7.49, 44.15], [-2.81, 6.69, 43.47], [3.91, 6.69, 43.47], [-0.02, 2.87, 41.56], [-3.64, 5.57, 41.57], [0.71, 5.84, 41.57], [-3.23, 3.22, 41.57], [-2.26, 9.21, 41.56], [3.09, 5.57, 41.57], [-6.02, 5.84, 41.57], [-5.47, 9.56, 41.57], [-2.81, 6.69, 39.66], [3.91, 6.69, 39.66], [0.85, 7.61, 39.08], [-5.88, 7.61, 39.08], [1.19, 3.86, 38.5], [-1.05, 10.2, 38.5], [-3.34, 5.22, 36.6], [0.41, 2.71, 36.6], [-0.79, 6.89, 36.6], [-1.95, 2.31, 36.6], [3.39, 5.22, 36.6], [-1.83, 9.05, 36.6], [-7.51, 6.89, 36.6], [-4.19, 8.65, 36.6], [1.19, 3.86, 34.7], [-1.05, 10.2, 34.7], [0.28, 7.44, 33.84], [-5.78, 7.53, 34.13], [-2.68, 6.22, 33.52], [3.32, 6.89, 33.84], [-0.95, 3.38, 32.64], [-3.66, 5.4, 31.54], [0.93, 5.41, 31.13], [-3.67, 3.06, 31.43], [-2.19, 9.5, 30.54], [3.23, 5.65, 31.86], [-5.84, 6.16, 31.04], [-4.72, 9.87, 32.24], [-2.36, 6.38, 29.73], [-0.39, 0.92, 30.28], [-6.75, 9.0, 30.17]], "relaxed_positions_A": [[-2.24, 9.42, 7.79], [-4.48, 7.84, 7.87], [-2.24, 6.24, 7.51], [-4.48, 6.32, 9.92], [-2.24, 11.08, 9.94], [-4.48, 9.52, 9.94], [-2.24, 9.51, 12.17], [-4.48, 7.92, 12.17], [-2.24, 6.34, 12.17], [-4.48, 6.34, 14.42], [-2.24, 11.09, 14.42], [-4.48, 9.51, 14.42], [-2.24, 9.51, 16.66], [-4.48, 7.92, 16.66], [-2.24, 6.34, 16.66], [-4.48, 6.34, 18.9], [-2.24, 11.09, 18.9], [-4.48, 9.51, 18.9], [-2.24, 9.51, 21.14], [-4.48, 7.92, 21.14], [-2.24, 6.34, 21.14], [-4.48, 6.33, 23.38], [-6.72, 4.76, 23.39], [-4.48, 9.5, 23.39], [-2.22, 9.51, 25.64], [-4.47, 7.89, 25.62], [-2.24, 6.35, 25.59], [-4.46, 6.32, 27.94], [-2.19, 11.06, 27.7], [-4.46, 9.48, 27.91], [-6.72, 9.42, 7.79], [0.0, 1.5, 7.87], [-6.72, 6.24, 7.51], [-4.48, 12.66, 9.92], [2.24, 4.74, 9.94], [0.0, 3.18, 9.94], [2.24, 3.17, 12.17], [0.0, 1.58, 12.17], [-6.72, 6.34, 12.17], [0.0, 0.0, 14.42], [2.24, 4.75, 14.42], [0.0, 3.17, 14.42], [2.24, 3.17, 16.66], [0.0, 1.58, 16.66], [-6.72, 6.34, 16.66], [0.0, 0.0, 18.9], [2.24, 4.75, 18.9], [0.0, 3.17, 18.9], [2.24, 3.17, 21.14], [0.0, 1.58, 21.14], [-6.72, 6.34, 21.14], [-4.48, 12.67, 23.37], [2.24, 4.76, 23.37], [-0.0, 3.17, 23.36], [-6.72, 9.51, 25.6], [0.0, 1.56, 25.57], [-6.71, 6.38, 25.63], [-4.5, 12.65, 27.8], [2.24, 4.72, 27.64], [-0.04, 3.15, 27.83], [-2.24, 3.08, 7.79], [0.0, 7.84, 7.87], [2.24, 6.24, 7.51], [0.0, 6.32, 9.92], [-2.24, 4.74, 9.94], [-4.48, 3.18, 9.94], [-2.24, 3.17, 12.17], [0.0, 7.92, 12.17], [2.24, 6.34, 12.17], [0.0, 6.34, 14.42], [-2.24, 4.75, 14.42], [0.0, 9.51, 14.42], [-2.24, 3.17, 16.66], [0.0, 7.92, 16.66], [2.24, 6.34, 16.66], [0.0, 6.34, 18.9], [-2.24, 4.75, 18.9], [0.0, 9.51, 18.9], [-2.24, 3.17, 21.14], [0.0, 7.92, 21.14], [2.24, 6.34, 21.14], [-0.01, 6.32, 23.36], [-2.25, 4.76, 23.36], [-0.0, 9.5, 23.38], [-2.26, 3.17, 25.6], [-0.02, 7.88, 25.6], [2.22, 6.39, 25.59], [0.01, 6.32, 27.95], [-2.26, 4.74, 27.68], [0.04, 9.39, 27.91], [1.03, 7.34, 48.48], [1.61, 4.3, 48.2], [-0.78, 9.84, 48.38], [-3.51, 5.21, 46.36], [0.65, 2.83, 46.59], [-0.79, 6.64, 46.35], [-1.76, 2.6, 46.57], [-5.1, 11.23, 46.08], [-1.78, 8.81, 46.51], [-7.45, 7.0, 46.86], [-4.08, 8.39, 46.69], [1.34, 3.72, 44.52], [-1.16, 10.08, 44.59], [0.94, 7.63, 44.04], [-5.95, 7.47, 44.14], [-2.8, 6.67, 43.46], [3.92, 6.67, 43.46], [-0.01, 2.85, 41.55], [-3.63, 5.54, 41.56], [0.72, 5.81, 41.56], [-3.22, 3.19, 41.56], [-2.25, 9.19, 41.55], [3.1, 5.54, 41.56], [-6.01, 5.81, 41.56], [-5.46, 9.53, 41.56], [-2.8, 6.66, 39.66], [3.92, 6.66, 39.66], [0.86, 7.59, 39.07], [-5.87, 7.59, 39.07], [1.2, 3.83, 38.49], [-1.04, 10.17, 38.49], [-3.33, 5.19, 36.59], [0.42, 2.68, 36.59], [-0.78, 6.87, 36.59], [-1.94, 2.29, 36.59], [3.4, 5.19, 36.59], [-1.82, 9.02, 36.59], [-7.5, 6.87, 36.59], [-4.18, 8.62, 36.59], [1.2, 3.83, 34.69], [-1.04, 10.17, 34.69], [0.29, 7.37, 33.81], [-5.79, 7.47, 34.09], [-2.73, 6.22, 33.55], [3.34, 6.85, 33.85], [-0.94, 3.33, 32.58], [-3.67, 5.38, 31.54], [0.97, 5.37, 31.09], [-3.67, 3.02, 31.42], [-2.18, 9.41, 30.56], [3.27, 5.61, 31.85], [-5.87, 6.08, 30.94], [-4.71, 9.79, 32.26], [-2.36, 6.36, 29.76], [-0.38, 0.9, 30.25], [-6.73, 8.95, 30.15]], "largest_force_eV_per_A": 0.022}, "notes_on_the_results": {"warnings": ["Sr₂GeSe₄'s bare levels, and so the dipole, are those of its partly filled plane, and may be far from a real surface's. So may the line-up, where the crystals hardly bond.", "The joined cell has rearranged, moving an atom of Sr in Sr₂GeSe₄ by 1.9 Å, and another search could end elsewhere."]}, "run_times": ["structure search with the learned potential PET-MAD and D3 (146 atoms): 390 s on 16 vCPUs (AMD EPYC).", "r²SCAN+rVV10 potentials and edges of a bulk crystal in our DFT code, 2 runs (3 to 14 atoms): 5 to 10 s each on 16 vCPUs (AMD EPYC).", "HSE06 band edges of a bulk crystal in our DFT code, 2 runs (3 to 14 atoms): 10 to 34 s each on 16 vCPUs (AMD EPYC).", "r²SCAN+rVV10 relaxation of a slab in our DFT code, 3 runs (56 to 146 atoms): 120 to 586 s each on 16 vCPUs (Intel Xeon).", "r²SCAN+rVV10 single point of a slab in our DFT code, 3 runs (56 to 146 atoms): 66 to 304 s each on 16 vCPUs (Intel Xeon)."]}